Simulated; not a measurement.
{"film": "amorphous In–Ga–Zn oxide (In:Ga:Zn = 1:1:4)", "defect": "one F in place of an O", "series": "F atoms in place of O in amorphous In–Ga–Zn oxide (In:Ga:Zn = 1:1:4), from site to site", "method": "Plane-wave PAW DFT in our DFT code, at the one k-point (¼, ¼, ¼) and at the film's own fixed lattice. r²SCAN found the structures, with the middle of a smooth cutoff at 330 eV in the searches and then at 540 eV. HSE06, DD-PBE0 and HISS are single points at those structures, at 510 eV. DD-PBE0 has 1/ε∞ = 0.272 of exact exchange, by the film's calculated ε∞, and HISS is a double range-separated hybrid. An even number of electrons was relaxed without spin, and then tested for a lower magnetic state in r²SCAN, but not in the hybrids. \"HSE06, relaxed\" is no single point, but has each structure converged again in HSE06. At each charge DFT relaxed starting structures about the site. Where a first round of those gave a form of the wanted sort, with an even number of electrons, a learned potential proposed more. The lowest form of that sort was taken, which needn't be the lowest in the cell. Where hops were searched, it then settled, step by step, into any lower minimum that it reaches with its charge kept, either over less than 0.2 eV or, if that minimum is no hop away, by a way no higher than its lowest hop. The film wasn't annealed about it. At +1 it's the ion F⁻ at the chosen O's site, or within 2.5 Å of it. At −1, r²SCAN searched for a form that traps two further electrons on metals, of which one lies within 4.2 Å of that site or of the ion. Where there is none, or the level (+1/−1) lies over the conduction edge, it's a shallow donor as far as this search shows, and any such trap is at most metastable. Its starts had the ion at or beside its site, so that form and level are for an ion that has had no time to diffuse away. Parting into a neutral vacancy and a distant ion is often lower, and is estimated apart, where both were calculated. That adds the vacancy's formation energy to that of the added ion that is its cell's lowest in r²SCAN, with no interaction or barrier. Charge 0 wasn't searched, since all three traps of one electron that we tested gave it to the band in a larger cell. A hop moves the defect by over 1.5 Å, or changes which anions are bonded to each other. It keeps its charge all the way, and in r²SCAN has a barrier back of at least 0.15 eV. Ways on which the charge leaves for a band weren't aimed at, and don't count. A move of under 2.5 Å counts only if the ion both loses a metal and gains one. Changing places with an O was hardly searched. A hop may only cross the void that it's in, and leaving that can take several times as much, so the lowest doesn't show how mobile it is. Its hops were aimed at places between the film's atoms. Most leave its own site vacant, though an O may move in. Those by way of a second vacancy, which may be far lower, weren't searched. A hop's barrier is r²SCAN's highest saddle over the start, with no zero-point energy or correction for images. Where it has several, those within 0.1 eV of that one were tested too, and some lower ones, as where its prefactor is large. Its rate adds the waiting time over any of them that lengthens the wait by a quarter or more in some method. An untested one may still be the slowest. A rate is along that one way, and counts no time in any minimum but the start. A hop's end may fall further. A single hop may be undone, so these aren't the activation energies of diffusion. Climbing-image nudged elastic bands (NEBs) ran towards the likeliest neighbouring minima. A saddle was sought at each hump, and any that converged was relaxed down both sides, until saddles, or NEBs with no hump, joined the two ends, or a few rounds had run. The lowest hops found are given, with each sort of end in turn. Rates are from harmonic transition-state theory with quantum modes and no thermal expansion, times Skodje and Truhlar's tunnelling factor for a parabolic barrier. A prefactor is one saddle's rate divided by exp(−barrier/kT), so it includes the zero-point energy, which the barrier leaves out. Every method's rate has r²SCAN's prefactor, in which any other mode within 15 cm⁻¹ of zero counts as 15. The modes are the whole cell's, at the lower cutoff. Structures and charges are r²SCAN's. A way that was still unjoined after a few rounds of NEBs was dropped, unless those put it under every joined hop, in which case more were run. In, Ga and Zn count as bonded to O, F or N within 2.65, 2.35 and 2.5 Å, and to Cl within 0.35 more. Two anions are bonded within 2.1 Å, or 2.3 with Cl. A metal's count of O leaves out an added O₂. Its bond to O is broken or made if it passes that length by 0.15 Å on both sides.", "film's_making": "The film is modelled by 6 cubic, periodic and stoichiometric cells of 156 atoms, with no surface and no hydrogen of their own. A learned potential cooled each from a melt, at 10 K/ps from 1,900 to 700 K, at no pressure. 2 more of this film's cells were dropped for beginning to crystallise. r²SCAN relaxed the cells to zero pressure, though a cube keeps a shear stress of about 1 GPa, and aged them: it put a vacancy (neutral, and +2) or a proton at each O, or a hydride beside each metal atom, relaxed, undid that and relaxed again, and kept any form that was over 0.04 eV lower with no O–O or metal–metal bond. A wider search can still find lower ones. A sputtered or ALD film isn't made so, and its structure may differ.", "known_errors": "At 14 sites of seven such defects in two compositions, r²SCAN's search was repeated with about twice the starts and paths. Two, of F and Cl in an O's place, found lower starts and hadn't ended. Of the others' 14 lowest barriers, eight stayed within 0.05 eV, and six fell, by 3 to 23%, so a lower hop is often missed. Converged again in cells four times as large, in r²SCAN at the lower cutoff, 13 barriers moved by 0.06 eV (root mean square; 4% of their mean), and one of them by about 20%. Another, which moves 26 atoms, didn't converge there. At the same structures, 94 r²SCAN barriers, none of them O₂'s, differed in VASP by 0.05 eV (root mean square; 4% of their mean), and the oxide ion's by 9%. Against the RPA at the same structures, 131 barriers of F, Cl, N₂ and the oxide ion differed by 8% in r²SCAN, 4% in HSE06, 5% in DD-PBE0 and 14% in HISS (root mean squares, over their mean of 1.3 eV). These defects' prefactors weren't tested, and nor was the harmonic approximation.", "lab_check": "We know of no measured barrier or rate that is surely this defect's, so these values are unchecked.", "cell": {"atoms": "In12 Ga12 Zn48 O84", "side_Å": 12.52, "film's_density_g/cm³": 5.7}, "site": "cell 4, site 118 (GaZn2), an O that was chosen at random, apart from its cell's others", "charges": [{"charge": "+1", "start": {"it_is": "a fluoride ion", "its_anions": [{"atom": "F", "its_metals_(and_how_many_O_each_has)": "Ga at 1.95 Å (3 O), Zn at 2.06 Å (3 O), Zn at 2.18 Å (3 O)", "Bader_charge_e": -0.79}]}, "search": "18 relaxations at neighbouring places, 10 NEBs and 11 saddles, some of which may be the same", "hops": [{"hop": "F moves to another place", "its_move_Å": 2.1, "its_metals": {"kept": "Zn", "lost": "GaZn", "gained": "In"}, "from_its_site_at_the_start_and_the_end_Å": [0.1, 2.1], "an_O_ends_within_1_Å_of_where_it_was": true, "saddles_on_the_way": 1, "film's_change": {"furthest_move": "O by 2.58 Å", "move_over_0.5_Å": "5 O, 1 F, 1 In and 2 Zn", "bonds_broken": "4 In–O and 4 Zn–O", "bonds_made": "2 In–O, 1 Ga–O and 2 Zn–O"}, "saddle": {"its_unstable_mode_moves_most": "In", "its_anions": [{"atom": "F", "its_metals_(and_how_many_O_each_has)": "Zn at 2.07 Å (3 O), Ga at 2.07 Å (4 O)", "Bader_charge_e": -0.79}], "atoms_within_3.5_Å_of_the_moving_F_xyz": "F 0.00 0.00 0.00; Zn -0.95 0.97 -1.57; Ga 0.64 -1.78 -0.85; O 0.02 -0.63 -2.35; O -0.49 -2.74 0.23; O 2.35 -1.68 -0.20; O -0.68 1.78 2.19; Zn -1.94 0.36 2.17; O -2.74 -0.96 1.05; Zn 1.87 0.28 -2.45; O -2.45 1.79 -0.71; O 2.19 2.22 0.47; O 1.88 -0.01 2.88; In 1.38 2.04 2.42; In -2.46 -2.39 -0.53", "imaginary_wavenumber_cm⁻¹": 42}, "end": {"it_is": "a fluoride ion", "its_anions": [{"atom": "F", "its_metals_(and_how_many_O_each_has)": "Zn at 1.90 Å (3 O), In at 2.49 Å (5 O)", "Bader_charge_e": -0.79}]}, "end_over_the_start_eV": {"r²SCAN": 1.96, "HSE06": 2.21, "DD-PBE0": 2.27, "HISS": 2.61}, "barrier_eV": {"r²SCAN": 2.21, "HSE06": 2.43, "DD-PBE0": 2.49, "HISS": 2.85, "HSE06, relaxed": 2.42}, "barrier's_range_across_methods": {"eV": 0.65, "percent_of_their_mean": 26}, "zero-point_change_eV": -0.1, "rates": {"100 °C": {"prefactor_THz": 530.0, "log10_of_the_rate_per_second": {"r²SCAN": -15.1, "HSE06": -18.0, "DD-PBE0": -19.0, "HISS": -23.8, "HSE06, relaxed": -18.0}, "range_in_decades": 8.7}, "250 °C": {"prefactor_THz": 350.0, "log10_of_the_rate_per_second": {"r²SCAN": -6.7, "HSE06": -8.8, "DD-PBE0": -9.5, "HISS": -12.9, "HSE06, relaxed": -8.8}, "range_in_decades": 6.2}, "400 °C": {"prefactor_THz": 290.0, "log10_of_the_rate_per_second": {"r²SCAN": -2.1, "HSE06": -3.7, "DD-PBE0": -4.2, "HISS": -6.9, "HSE06, relaxed": -3.7}, "range_in_decades": 4.8}}, "notes": ["At the end, relaxing in HSE06 led to another structure, with a move of 2.9 Å, so that has no value."]}], "barriers_of_the_other_hops_that_were_found,_in_r²SCAN_at_the_lower_cutoff_eV": [2.49, 2.73, 2.82], "notes": ["r²SCAN's search also met a minimum 0.13 eV under the start, with the defect 2.9 Å away and 2 of the atoms moved by over 0.5 Å."]}], "note_on_the_runs": "A run of rough relaxations has up to four, with the time of all and the steps of the longest.", "run_times": ["rough r²SCAN relaxations of a search, in our DFT code, 5 runs (156 atoms): 363 to 815 s each on 4 vCPUs (AMD EPYC, AMD EPYC 9755).", "rough r²SCAN bands, with their saddles and descents, in our DFT code, 10 runs (156 atoms): 304 to 3,503 s each on 4 vCPUs (AMD EPYC, Intel Xeon).", "r²SCAN saddle search and single point, in our DFT code (156 atoms): 719 s on 8 vCPUs (Intel Xeon).", "single points in HSE06, DD-PBE0, HISS, with the search for lower states, in our DFT code, 2 runs (156 atoms): 37 to 41 s each on one H100.", "HSE06 saddle search and single point, in our DFT code (156 atoms): 36 s on one H100.", "r²SCAN relaxation and single point, in our DFT code (156 atoms): 441 s on 8 vCPUs (Intel Xeon).", "HSE06 relaxation and single point, in our DFT code (156 atoms): 31 s on one H100.", "the whole cell's rough r²SCAN force constants, by finite differences, in our DFT code, 2 runs (156 atoms): 169 to 173 s each on one H100."]}